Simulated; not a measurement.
{"formula": "ZrPd3Au2", "space_group": "Cmmm", "property": "plasma frequency and Fermi velocity", "method": {"name": "r²SCAN", "program": "The DFT code and BoltzTraP2 26.3.1", "known_error": "In our tests on 28 metals, its plasma frequencies missed the measured ones by 13% in the median and were mostly too high, most of all in the magnets Fe and FeSn, at 1.7 and 2.6 times the measured."}, "notes": ["BoltzTraP2 interpolated the bands from 336 irreducible k-points. The sums over the Fermi surface are at 300 K, without spin–orbit coupling. The plasma frequency is Drude's, unscreened. All electrons are taken to have one mean free path λ, which isn't calculated. Correlations that make electrons heavier are left out."], "values": {"plasma_frequency_eV": 4.28, "rms_fermi_velocity_1e5_m_per_s": 6.11, "resistivity_times_mean_free_path_1e-16_ohm_m2": 17.5, "lowest_plasma_frequency_eV": 2.92, "highest_plasma_frequency_eV": 5.11, "resistivity_times_mean_free_path_along_best_axis_1e-16_ohm_m2": 12.2, "resistivity_times_mean_free_path_along_worst_axis_1e-16_ohm_m2": 36.2}, "structure": {"cell": {"a": 4.078, "b": 12.4, "c": 3.926}, "sites": [["Zr", "2a", 0, 0, 0], ["Pd", "2c", 0.5, 0, 0.5], ["Pd", "4j", 0, 0.1633, 0.5], ["Au", "4i", 0, 0.3359, 0]], "relaxed_in": "r²SCAN", "starting_structure": "a guess, made by putting other elements into another crystal's structure, and relaxing or resizing it with learned potentials"}, "ground_state": {"method": "r²SCAN", "program": "dft", "energy_above_hull_meV_per_atom": 0, "magnetic_order": "none"}, "notes_on_the_results": {"notes": ["The plasma frequency is 5.11 eV along c, 4.51 along a and 2.92 along b, with a root mean square of 4.28. On their own k-mesh, these sums have 0.31 states per eV and atom at the Fermi level.", "The resistivity times λ is 12.2 × 10⁻¹⁶ Ω m² along c, 16.2 along a and 36.2 along b, with a harmonic mean of 17.5."]}, "run_times": {"this_property": ["r²SCAN single point with band energies (6 atoms, 480 k-points, bands at 136 k-points): 19 s on 4 vCPUs (AMD EPYC).", "r²SCAN single point with band energies, 2 runs (6 atoms, 480 k-points): 11 s (bands at 336 k-points) and 12 s (bands at 320 k-points) on 16 vCPUs (AMD EPYC).", "BoltzTraP2, band interpolation and Boltzmann transport, 2 runs (6 atoms, 3 bands): 7 s (336 irreducible k-points) and 8 s (136 irreducible k-points) on 4 vCPUs (AMD EPYC).", "Together these used 8.4 vCPU-minutes."]}}